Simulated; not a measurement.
{"formula": "SrAsF5", "space_group": "Pbcm", "property": "effective masses", "method": {"name": "r²SCAN without spin–orbit coupling or phonons, as the bare bands' conductivity masses, averaged over each edge's carriers at 300 K", "program": "The DFT code and BoltzTraP2 26.3.1", "known_error": "We have no test on bands as narrow as its holes', whose masses depend strongly on the functional, and whose real carriers often hop as small polarons, while in our tests the electrons' masses of 12 semiconductors were 8% off HSE06's."}, "notes": ["A carrier's mass is the harmonic mean over directions.", "The distance to the next band is the least at one k-point, among the states within 0.1 eV of the edge.", "Coordinates of k are in the reciprocal axes of the conventional cell.", "The remaining notes are on the crystal's structure and ground state.", "The gap of a halide in r²SCAN is typically 25 to 35% too narrow, by our tests."], "values": {"electron_mass_mₑ": 1.2, "electron_masses_by_direction_mₑ": {"along b": 1.1, "along c": 1.2, "along a": 1.3}, "electron_density_of_states_mass_mₑ": 1.3, "effective_density_of_conduction_states_at_300_K_per_cm3": 3.7e+19, "conduction_bottom_at": "Γ", "distance_to_the_next_conduction_band_eV": 0.07, "hole_mass_mₑ": 3.1, "hole_masses_by_direction_mₑ": {"along c": 1.6, "along b": 5.3, "along a": 6.8}, "hole_density_of_states_mass_mₑ": 3.6, "effective_density_of_valence_states_at_300_K_per_cm3": 1.7e+20, "valence_top_at": "zone-boundary point k = (0.5, 0, 0)", "distance_to_the_next_valence_band_eV": 0.0}, "structure": {"cell": {"a": 4.407, "b": 8.725, "c": 10.788}, "sites": [["Sr", "4c", -0.0096, 0.25, 0], ["As", "4d", 0.3697, 0.5653, 0.25], ["F", "4d", 0.089, 0.7144, 0.25], ["F", "8e", 0.0982, 0.0108, 0.6176], ["F", "8e", 0.5257, 0.6968, 0.1153]], "relaxed_in": "r²SCAN", "starting_structure": "a guess, made by putting other elements into another crystal's structure, and relaxing or resizing it with learned potentials"}, "ground_state": {"method": "r²SCAN", "program": "dft", "energy_above_hull_meV_per_atom": 28, "magnetic_order": "none"}, "run_times": {"this_property": ["r²SCAN single point with band energies, 6 runs (28 atoms, 45 k-points): from 15 s (bands at 32 k-points) to 61 s (bands at 320 k-points) on 16 vCPUs (AMD EPYC), summing to 3.4 min.", "BoltzTraP2, band interpolation and Boltzmann transport (28 atoms, 8 bands, 537 irreducible k-points): 9 s on 4 vCPUs (AMD EPYC).", "Together these used 55 vCPU-minutes."]}}